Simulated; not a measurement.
{"property": "nucleation of a metal on a surface: a small cluster, flat against heaped", "metal": "Mn", "atoms": 2, "substrate": "θ-TaN(0001), with a full layer of NH in the places of the next N", "series": ["Mn clusters on θ-TaN(0001), with a full layer of NH in the places of the next N, by the number of atoms", "Clusters of 2 atoms on θ-TaN(0001), with a full layer of NH in the places of the next N, by the metal", "Clusters of 2 Mn atoms, by the substrate"], "slab": "The slab was cut from the bulk crystal, with 7 atomic layers, and Ta outermost on both sides before its top was covered. The lowest 3 are held at the bulk's places. Its cell has 108 atoms. θ-TaN has the structure of WC, and isn't the usual hexagonal phase, ε. Barrier films are mostly cubic or amorphous. The full, ordered layer is an idealised ending.", "method": "Plane-wave PAW DFT, with a dipole correction, a 3×3 k-mesh and 0.15 eV of Gaussian smearing, from which the energies are extrapolated to none. PBEsol (cutoff 510 eV) chose the structures. r²SCAN+rVV10 (510 eV) and RPBE (510 eV) relaxed those again wherever they give a value, with no wider search. All are on r²SCAN+rVV10's lattice. In the DFT code each final energy had a search for lower electronic states with collinear spins, which doesn't try every magnetic order. There is no spin–orbit, zero-point or thermal term, and no vibrations were calculated. The free atom is in each method's lowest state, which needn't be the real atom's.", "search": "The learned potentials PET-MAD-S v1.6.0 and PET-OMat-S v1.0.0 (with D3) and a third one relaxed 406 random, grown and altered starts, some of them as deep as the lone adatom, and any that split or came within 4.3 Å of its periodic image was dropped. PBEsol at 450 eV on a 2×2 k-mesh shifted off Γ began to relax 29 of their low structures, and went on with 17, of which 3 had the full settings. A potential also chose some of the relaxations' steps, but every structure here ends on DFT's own forces (at most 0.06 eV/Å, or 0.08 in the other relaxed methods).", "definitions": "A cluster is heaped if an atom sits on top of others, or stands over 1.2 Å above one and clearly further from the slab, so an upright one counts. Any other is called flat, and can be tilted, puckered or even three-dimensional. Either may be a saddle. One under which a bond of the slab has parted counts apart, as reacted. Reactions, alloying and defects weren't searched for. But for their difference, the energies are of the lower of flat and heaped, and a positive binding is a gain.", "known_errors": "This method missed our own marks against measurements. In r²SCAN+rVV10, dimers' binding on metals had a median error of 47% (0.09 eV; always guessing the measured median gives 34%), too strong in 6 of 14, with the right sign in 10 of 11 changes over 0.1 eV. Lone atoms' binding, nearly all on metals, had a median error of 26% (0.53 eV; always guessing the measured median gives 15%), too strong in 21 of 26, with the right sign in 48 of 62 changes over 0.1 eV. Whether the flat cluster of six is the lower gave the observed wetting in 50 of 59 pairs, and wrongly said 'wets' in 9 and 'does not wet' in 0, while guessing that metals alone are wetted gets 50. No nitride, silica or passivated face was among these. A search of twice the effort from another seed, on 25 random pairs of this sort, ended over 0.1 eV lower for 8 of 129 structures and as much higher for 1 (by at most 1.2 eV, or 11% of that one's binding against free atoms). It found 6 forms that the first hadn't, and missed 3. With a denser mesh (and a metal one layer thicker) or a wider sheet, the binding per atom of 12 clusters of four against free atoms moved by at most 0.09 eV (2%). Heaped less flat moved by at most 0.11 eV (10% of its mean size), but for one case whose new search missed the lowest heap, by 2.0 eV.", "doubts": ["Some of these results are doubtful; see the notes after them."], "energies_eV": {"heaped less flat, for the whole cluster (positive if flat is lower)": {"PBEsol": 1.13, "r²SCAN+rVV10": 0.79}, "binding per atom, against lone adatoms": {"PBEsol": -0.04, "r²SCAN+rVV10": -0.3}, "binding of the last atom, against a lone adatom": {"PBEsol": -0.08, "r²SCAN+rVV10": -0.6}, "binding per atom, against free atoms": {"PBEsol": 2.95, "r²SCAN+rVV10": 2.33}}, "agreement_on_the_sign": {"heaped less flat, for the whole cluster (positive if flat is lower)": "all 2 methods agree", "binding per atom, against lone adatoms": "too close to tell, as a value is within 0.04 eV of zero"}, "changes_of_form": ["In RPBE the flat cluster reacted with the surface."], "reacted_over_the_lowest_intact_in_PBEsol_eV": -1.23, "structures_in_PBEsol": {"surface_cell_ang": [[10.15, 0.0], [-5.07, 8.79]], "flat": {"shape": "a line", "raised_atoms": 0, "distances_between_neighbours_ang": [2.47], "each_atom's_nearest_in_the_slab_ang": ["N 1.90, N 1.93, N 2.03", "N 1.90, N 1.93, N 2.03"], "heights_over_the_clean_slab's_highest_atom_but_H_ang": [0.88, 0.88], "largest_move_of_a_slab_atom_but_H_ang": 0.79, "bader_charge_e": 1.49, "atoms'_Hirshfeld_moments_muB": [3.2, -3.2], "moment_of_the_cell_muB": 0.0, "work_function_eV": 2.63, "binding_within_the_cluster_lifted_off_and_frozen_eV": 1.04, "binding_of_that_frozen_cluster_to_the_slab_eV": 4.86, "distance_to_its_periodic_image_ang": 8.1, "atoms_from_its_middle_ang": ["Mn 1.07 0.62 0.00", "Mn -1.07 -0.62 0.00"], "nearest_slab_atoms_ang": ["N 0.70 -1.21 -0.33", "N -2.16 0.77 -0.78", "N 0.41 2.26 -0.78", "N 2.95 0.74 -0.76", "N -2.12 -2.18 -0.76", "H -2.47 1.31 0.05", "H 0.10 2.80 0.05", "H -2.43 -2.62 0.12", "H 3.48 0.80 0.12", "H 1.13 -1.96 0.24", "Ta -0.48 0.83 -2.13", "Ta -0.39 -2.23 -2.06", "Ta 2.12 -0.78 -2.06", "Ta -2.98 -0.72 -2.08", "Ta 2.11 2.22 -2.08"]}, "heaped": {"shape": "a line", "raised_atoms": 1, "distances_between_neighbours_ang": [2.13], "each_atom's_nearest_in_the_slab_ang": ["H 3.17, H 3.20, H 3.22, N 3.50, N 3.52, N 3.53", "N 1.95, N 1.95, N 1.95"], "heights_over_the_clean_slab's_highest_atom_but_H_ang": [3.16, 1.03], "largest_move_of_a_slab_atom_but_H_ang": 0.1, "bader_charge_e": 0.69, "atoms'_Hirshfeld_moments_muB": [4.0, -2.8], "moment_of_the_cell_muB": 0.4, "work_function_eV": 3.01, "binding_within_the_cluster_lifted_off_and_frozen_eV": 0.46, "binding_of_that_frozen_cluster_to_the_slab_eV": 4.31, "distance_to_its_periodic_image_ang": 10.1, "atoms_from_its_middle_ang": ["Mn -0.02 -0.01 1.07", "Mn 0.02 0.01 -1.07"], "nearest_slab_atoms_ang": ["N -0.84 -1.47 -2.00", "N -0.84 1.50 -2.00", "N 1.73 0.01 -2.00", "H -1.13 -1.98 -1.15", "H 2.31 0.01 -1.15", "H -1.13 2.00 -1.15", "Ta -1.70 0.01 -3.31", "Ta 0.88 -1.47 -3.31", "Ta 0.88 1.50 -3.31", "H -3.35 0.01 -1.06", "H 1.70 -2.91 -1.06", "H 1.71 2.94 -1.06"]}, "reacted": {"shape": "a line", "distances_between_neighbours_ang": [2.64], "each_atom's_nearest_in_the_slab_ang": ["H 1.58, H 1.68, N 1.82, N 1.89, N 1.99", "H 1.84, N 1.89, N 2.02, N 2.03"], "heights_over_the_clean_slab's_highest_atom_but_H_ang": [0.93, 1.08], "slab_bonds_parted": {"H–N": 2}, "largest_move_of_a_slab_atom_but_H_ang": 0.15, "bader_charge_e": 2.17, "atoms'_Hirshfeld_moments_muB": [1.7, -3.7], "moment_of_the_cell_muB": -2.6, "work_function_eV": 3.48, "distance_to_its_periodic_image_ang": 7.9, "atoms_from_its_middle_ang": ["Mn 1.10 -0.73 -0.07", "Mn -1.10 0.73 0.07"], "nearest_slab_atoms_ang": ["H 1.66 -1.44 1.22", "H -0.07 -0.41 1.10", "N 0.41 -2.15 -0.99", "N 0.46 0.79 -0.99", "N 2.91 -0.68 -0.90", "N -2.08 2.23 -0.86", "N -2.12 -0.70 -0.94", "H -2.26 -1.24 -0.07", "H 3.47 -0.76 -0.04", "H -2.37 2.79 -0.04", "Ta -0.42 -0.67 -2.28", "Ta 2.12 -2.14 -2.23", "Ta 2.14 0.81 -2.23", "Ta -0.40 2.28 -2.22", "Ta -2.97 0.79 -2.20", "H 2.90 -3.50 0.02", "H 0.43 3.73 0.02"]}}, "lone_adatom": {"binding_against_the_free_atom_eV": {"PBEsol": 2.99, "r²SCAN+rVV10": 2.63, "RPBE": 1.76}, "in_PBEsol": {"each_atom's_nearest_in_the_slab_ang": ["N 1.93, N 1.93, N 1.93"], "heights_over_the_clean_slab's_highest_atom_but_H_ang": [0.97], "largest_move_of_a_slab_atom_but_H_ang": 0.12, "bader_charge_e": 0.92, "atoms'_Hirshfeld_moments_muB": [3.8], "moment_of_the_cell_muB": 4.2, "work_function_eV": 2.57}}, "free_atom's_unpaired_electrons": {"PBEsol": 5.0, "r²SCAN+rVV10": 5.0, "RPBE": 5.0}, "clean_slab_in_PBEsol": {"work_function_eV": 2.85}, "notes_on_the_results": {"doubts": ["With 1 and 2 Mn a reacted structure lies lower in PBEsol, so the intact ones that the energies use are only metastable.", "The program questioned the state or energy of the lone adatom in r²SCAN+rVV10 (lower_energy_magnetic_state) and the clean slab in r²SCAN+rVV10 (lower_energy_magnetic_state).", "The clean slab is magnetic in r²SCAN+rVV10, which may be an artefact, and the energies there include whatever of that magnetism the metal quenches."]}, "run_times": ["relaxations with a learned potential, and not DFT, 6 runs (109 to 110 atoms): 1 to 12 s each on one shared H100.", "search for a cluster's structures on the learned potential PET-MAD-S v1.6.0, 2 runs (109 to 110 atoms): 461 to 660 s each on 8 vCPUs (AMD EPYC).", "search for a cluster's structures on the learned potential PET-OMat-S v1.0.0, 2 runs (109 to 110 atoms): 222 to 373 s each on 8 vCPUs (AMD EPYC, Intel Xeon).", "PBEsol points of a first look at a cluster, in the DFT code, 6 runs (109 to 110 atoms): 14 to 26 s each on one H100.", "PBEsol points of a first look at a cluster (first steps chosen on PET-MAD-S v1.6.0, corrected to them), in the DFT code, 10 runs (109 to 110 atoms): 21 to 39 s each on one H100.", "PBEsol points of a first look at a cluster (first steps chosen on PET-OMat-S v1.0.0, corrected to them), in the DFT code, 21 runs (109 to 110 atoms): 21 to 37 s each on one H100.", "PBEsol points that relax a cluster (first steps chosen on PET-OMat-S v1.0.0, corrected to them), in the DFT code, 7 runs (110 atoms): 19 to 25 s each on one H100.", "PBEsol points that relax a cluster, in the DFT code, 2 runs (110 atoms): 23 to 28 s each on one H100.", "PBEsol points that relax a cluster (first steps chosen on PET-MAD-S v1.6.0, corrected to them), in the DFT code, 4 runs (109 to 110 atoms): 36 to 49 s each on one H100.", "PBEsol points that relax a cluster, with the search for lower states (first steps chosen on PET-OMat-S v1.0.0, corrected to them), in the DFT code, 3 runs (109 to 110 atoms): 48 to 79 s each on one H100.", "PBEsol points that relax a cluster, with the search for lower states (first steps chosen on PET-MAD-S v1.6.0, corrected to them), in the DFT code, 3 runs (109 to 110 atoms): 43 to 57 s each on one H100.", "search for a cluster's structures at the lone adatom's depth, on the learned potential PET-MAD-S v1.6.0, 3 runs (110 atoms): 118 to 142 s each on 16 vCPUs (AMD EPYC, Intel Xeon).", "search for a cluster's structures at the lone adatom's depth, on the learned potential PET-OMat-S v1.0.0, 3 runs (110 atoms): 62 to 105 s each on 16 vCPUs (AMD EPYC, Intel Xeon).", "r²SCAN+rVV10 points that relax a cluster, with the search for lower states (first steps chosen on PET-OMat-S v1.0.0, corrected to them), in the DFT code, 2 runs (110 atoms): 147 to 198 s each on one H100.", "RPBE points that relax a cluster, with the search for lower states (first steps chosen on PET-OMat-S v1.0.0, corrected to them), in the DFT code, 2 runs (110 atoms): 61 to 107 s each on one H100.", "PBEsol single points of a cluster lifted off its slab, with the search for lower states, in the DFT code, 2 runs (2 atoms): 11 to 20 s each on one H100.", "r²SCAN+rVV10 relaxation of a clean slab (108 atoms): 5,467 s on 16 vCPUs (AMD EPYC).", "PBEsol relaxation of a clean slab, 2 runs (108 atoms): 94 to 536 s each on 16 vCPUs (AMD EPYC).", "test of whether clusters break a slab's bonds, on the learned potential PET-MAD-S v1.6.0 (112 atoms): 376 s on 4 vCPUs (AMD EPYC).", "test of whether clusters break a slab's bonds, on the learned potential PET-OMat-S v1.0.0 (112 atoms): 245 s on 4 vCPUs (AMD EPYC).", "drawing of a cluster's random starts, 14 runs (109 to 114 atoms): 2 to 3 s each on 4 vCPUs (AMD EPYC, Intel Xeon).", "r²SCAN+rVV10 points that relax a cluster, with the search for lower states (first steps chosen on PET-MAD-S v1.6.0, corrected to them), in the DFT code (109 atoms): 117 s on one H100.", "RPBE relaxation of a clean slab, 2 runs (108 atoms): 120 to 1,288 s each on 16 vCPUs (AMD EPYC).", "RPBE points that relax a cluster, with the search for lower states (first steps chosen on PET-MAD-S v1.6.0, corrected to them), in the DFT code (109 atoms): 56 s on one H100.", "PBEsol single point of a clean slab, with the search for lower states, in the DFT code (108 atoms): 505 s on 16 vCPUs (AMD EPYC).", "PBEsol states of a free atom in the DFT code (1 atoms): 24 s on 8 vCPUs (Intel Xeon).", "r²SCAN+rVV10 single point of a clean slab, with the search for lower states, in the DFT code (108 atoms): 3,111 s on 16 vCPUs (AMD EPYC).", "r²SCAN+rVV10 states of a free atom in the DFT code (1 atoms): 39 s on 8 vCPUs (AMD EPYC).", "RPBE single point of a clean slab, with the search for lower states, in the DFT code (108 atoms): 939 s on 16 vCPUs (AMD EPYC).", "RPBE states of a free atom in the DFT code (1 atoms): 37 s on 8 vCPUs (Intel Xeon)."]}